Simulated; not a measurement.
{"material": "amorphous Si₄₈Y₄₅Ti₇ oxynitride with 15% N", "family": "silicate, aluminate and oxynitride glasses", "design": {"Al": 0, "Mg": 0, "Sr": 0, "La": 0, "Y": 45, "Sc": 0, "Ta": 0, "Ti": 7, "nitrogen": 15}, "nominal_atomic_percent": {"Si": 18.11, "Y": 16.97, "Ti": 2.64, "O": 52.94, "N": 9.34}, "method": "One small cell of this glass, which a learned potential quenched from the melt. r²SCAN in the DFT code relaxed the atoms without spin, in a cell whose volume the potential had set, and HSE06 was run on the result. A gap lies between a cell's highest filled and lowest empty levels at Γ, so tail and defect states count. The formation energy is from the elements' crystals and O₂ and N₂ molecules, with no correction. The quench is many orders of magnitude faster than any real melt's, and the glass has no hydrogen or pores, so a deposited film may be denser or lighter. This composition may crystallise, unmix or lose nitrogen when it is really melted.", "check_against_measurements": "None of these values has been checked against measurements.", "atoms_in_the_cell": {"N": 7, "O": 41, "Si": 14, "Ti": 2, "Y": 13}, "shows_crystalline_order": false, "formation_energy_ev_per_atom": -3.06, "r2scan_gap_ev": 2.832, "hse06_gap_ev": 4.012, "relaxation": {"converged": true, "steps": 6, "energy_change_ev": -0.134, "largest_force_left_ev_per_angstrom": 0.039}, "structure_from_the_learned_potential": {"cubic_cell_side_angstrom": 10.086, "positions_angstrom": {"N": [[6.811, 4.694, 3.813], [4.791, 6.601, 3.492], [2.825, 4.032, 8.862], [10.019, 0.067, 9.262], [3.435, 8.475, 9.25], [7.591, 1.855, 9.701], [4.262, 9.211, 6.703]], "O": [[4.857, 4.673, 5.639], [5.142, 1.062, 8.384], [5.049, 2.636, 3.199], [0.206, 3.651, 9.766], [2.638, 7.019, 1.129], [6.399, 6.683, 5.724], [1.872, 1.768, 10.085], [5.256, 2.992, 0.064], [0.724, 5.541, 2.201], [8.744, 3.976, 2.392], [6.302, 8.894, 3.723], [0.12, 8.268, 2.594], [7.874, 5.511, 8.348], [1.028, 2.483, 7.521], [8.901, 10.073, 5.01], [1.338, 7.887, 7.255], [3.879, 2.008, 6.219], [9.31, 5.636, 4.646], [4.819, 5.502, 9.68], [1.779, 6.777, 5.011], [10.03, 6.989, 0.119], [4.577, 8.781, 1.73], [2.085, 9.586, 1.155], [3.417, 4.061, 1.544], [2.715, 3.971, 3.981], [3.423, 8.772, 4.003], [8.389, 6.557, 2.304], [8.394, 2.579, 5.833], [8.96, 7.75, 6.671], [3.746, 6.77, 7.304], [0.021, 0.89, 1.718], [7.944, 9.744, 7.952], [6.395, 3.282, 7.684], [7.818, 9.276, 0.476], [6.042, 7.78, 8.192], [7.722, 1.561, 3.416], [0.271, 2.006, 4.069], [6.094, 0.773, 5.927], [1.655, 9.769, 5.548], [0.62, 5.174, 7.133], [2.549, 1.804, 2.635]], "Si": [[4.85, 8.269, 3.274], [3.53, 3.027, 2.896], [8.314, 0.318, 9.439], [1.498, 2.961, 9.025], [9.961, 6.863, 1.751], [4.716, 0.755, 6.817], [6.133, 2.235, 8.921], [0.948, 0.465, 0.422], [8.892, 1.614, 4.616], [5.7, 5.735, 4.591], [4.443, 8.13, 8.022], [4.044, 4.162, 10.061], [8.341, 5.252, 3.377], [3.282, 8.482, 0.781]], "Ti": [[0.16, 6.522, 6.022], [2.69, 8.309, 5.869]], "Y": [[8.205, 9.401, 2.625], [6.939, 8.813, 6.026], [6.149, 2.836, 5.247], [0.625, 3.174, 2.033], [2.564, 3.723, 6.281], [6.87, 2.957, 1.924], [2.663, 6.061, 3.104], [2.05, 6.532, 8.971], [8.903, 3.675, 7.909], [0.045, 9.765, 7.022], [5.76, 5.532, 7.659], [1.511, 0.06, 3.393], [8.238, 7.546, 8.944]]}}, "structure_relaxed_by_dft": {"cubic_cell_side_angstrom": 10.086, "positions_angstrom": {"N": [[6.808, 4.681, 3.808], [4.777, 6.602, 3.522], [2.836, 4.04, 8.856], [10.035, 0.085, 9.246], [3.447, 8.461, 9.256], [7.621, 1.886, 9.637], [4.239, 9.214, 6.698]], "O": [[4.859, 4.662, 5.644], [5.123, 1.058, 8.393], [5.034, 2.637, 3.208], [0.205, 3.639, 9.751], [2.609, 7.065, 1.147], [6.431, 6.658, 5.721], [1.901, 1.779, 10.07], [5.265, 2.988, 0.073], [0.715, 5.531, 2.18], [8.744, 3.965, 2.4], [6.292, 8.877, 3.758], [0.108, 8.259, 2.599], [7.869, 5.484, 8.352], [1.048, 2.505, 7.515], [8.924, 10.064, 4.966], [1.337, 7.879, 7.236], [3.89, 2.015, 6.219], [9.292, 5.647, 4.642], [4.818, 5.511, 9.714], [1.774, 6.772, 5.018], [10.008, 7.013, 0.116], [4.611, 8.77, 1.725], [2.097, 9.599, 1.15], [3.423, 4.055, 1.538], [2.718, 3.987, 3.976], [3.38, 8.763, 3.951], [8.385, 6.553, 2.293], [8.385, 2.547, 5.848], [8.963, 7.722, 6.715], [3.753, 6.776, 7.294], [0.046, 0.91, 1.705], [7.939, 9.741, 7.954], [6.361, 3.286, 7.678], [7.829, 9.321, 0.484], [6.046, 7.776, 8.182], [7.701, 1.574, 3.421], [0.257, 2.023, 4.069], [6.099, 0.76, 5.959], [1.687, 9.784, 5.561], [0.639, 5.17, 7.109], [2.536, 1.82, 2.64]], "Si": [[4.841, 8.264, 3.28], [3.519, 3.037, 2.894], [8.329, 0.332, 9.421], [1.507, 2.971, 9.017], [9.962, 6.86, 1.739], [4.718, 0.751, 6.824], [6.12, 2.233, 8.916], [0.974, 0.482, 0.409], [8.883, 1.613, 4.613], [5.696, 5.729, 4.6], [4.449, 8.13, 8.012], [4.05, 4.162, 10.056], [8.333, 5.252, 3.371], [3.303, 8.498, 0.789]], "Ti": [[0.172, 6.501, 6.016], [2.686, 8.314, 5.863]], "Y": [[8.178, 9.378, 2.624], [6.952, 8.786, 6.039], [6.135, 2.812, 5.266], [0.627, 3.183, 2.023], [2.583, 3.735, 6.287], [6.843, 3.002, 1.958], [2.646, 6.085, 3.109], [2.087, 6.549, 8.986], [8.865, 3.63, 7.952], [0.057, 9.716, 7.035], [5.754, 5.525, 7.657], [1.504, 0.061, 3.385], [8.222, 7.522, 8.953]]}}, "run_times": ["a learned potential's quench at 7 K/ps in LAMMPS, 4 melts to a run, 4 runs (398 to 400 atoms): 2,670 to 4,145 s each on 4 vCPUs (AMD EPYC, Intel Xeon).", "a learned potential's quench of 6 small cells in LAMMPS (82 atoms): 272 s on 4 vCPUs (AMD EPYC).", "r²SCAN relaxation, 6 runs (77 to 82 atoms): 22 to 82 s each on 16 vCPUs (AMD EPYC, Intel Xeon).", "r²SCAN single point, 6 runs (77 to 82 atoms): 9 to 19 s each on 16 vCPUs (AMD EPYC, Intel Xeon).", "HSE06 single point, 6 runs (77 to 82 atoms): 22 to 34 s each on 16 vCPUs (AMD EPYC, Intel Xeon)."]}